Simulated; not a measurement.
{"material": "amorphous Si₅₈Y₄₂ oxynitride with 27% N", "family": "silicate, aluminate and oxynitride glasses", "design": {"Al": 0, "Mg": 0, "Sr": 0, "La": 0, "Y": 42, "Sc": 0, "Ta": 0, "Ti": 0, "nitrogen": 27}, "nominal_atomic_percent": {"Si": 22.51, "Y": 16.3, "O": 44.67, "N": 16.52}, "method": "One small cell of this glass, which a learned potential quenched from the melt. r²SCAN in the DFT code relaxed the atoms without spin, in a cell whose volume the potential had set, and HSE06 was run on the result. A gap lies between a cell's highest filled and lowest empty levels at Γ, so tail and defect states count. The formation energy is from the elements' crystals and O₂ and N₂ molecules, with no correction. The quench is many orders of magnitude faster than any real melt's, and the glass has no hydrogen or pores, so a deposited film may be denser or lighter. This composition may crystallise, unmix or lose nitrogen when it is really melted.", "check_against_measurements": "None of these values has been checked against measurements.", "atoms_in_the_cell": {"N": 13, "O": 36, "Si": 18, "Y": 13}, "shows_crystalline_order": false, "formation_energy_ev_per_atom": -2.734, "r2scan_gap_ev": 3.325, "hse06_gap_ev": 4.182, "relaxation": {"converged": true, "steps": 7, "energy_change_ev": -0.13, "largest_force_left_ev_per_angstrom": 0.039}, "structure_from_the_learned_potential": {"cubic_cell_side_angstrom": 10.147, "positions_angstrom": {"N": [[2.736, 6.37, 7.556], [7.174, 0.164, 2.093], [2.042, 3.798, 6.273], [8.511, 5.907, 2.168], [5.954, 1.21, 4.196], [1.789, 0.319, 2.235], [0.642, 5.858, 5.697], [9.579, 8.697, 2.895], [4.599, 0.827, 1.205], [6.762, 4.811, 4.061], [6.449, 2.471, 6.528], [4.011, 1.328, 6.232], [4.578, 4.252, 7.447]], "O": [[5.249, 2.363, 9.132], [6.335, 10.123, 9.198], [7.728, 8.011, 7.998], [7.111, 4.223, 8.471], [3.115, 8.7, 5.544], [5.855, 6.673, 5.776], [2.936, 2.531, 3.665], [8.936, 1.01, 5.251], [3.364, 5.581, 4.894], [4.209, 6.475, 1.866], [8.395, 6.969, 5.126], [4.49, 5.699, 9.582], [2.396, 4.202, 9.214], [0.93, 8.867, 8.44], [4.27, 9.52, 3.052], [0.037, 3.659, 4.151], [8.132, 1.985, 0.108], [3.654, 0.344, 8.938], [0.492, 3.851, 0.735], [2.11, 7.292, 2.997], [1.784, 6.243, 0.579], [9.803, 8.95, 5.949], [9.235, 0.511, 7.935], [9.802, 9.597, 0.409], [3.075, 8.551, 0.802], [6.077, 4.683, 1.402], [6.481, 9.871, 6.457], [10.096, 5.41, 8.876], [9.591, 1.259, 2.239], [1.261, 0.921, 6.375], [5.162, 8.179, 8.001], [6.512, 7.669, 3.51], [6.393, 7.032, 0.212], [7.771, 3.008, 2.493], [9.362, 3.532, 6.601], [0.98, 1.457, 9.273]], "Si": [[6.955, 6.417, 4.581], [6.497, 9.102, 7.932], [5.605, 0.519, 2.668], [2.277, 5.539, 6.128], [2.713, 7.128, 1.535], [0.218, 0.041, 9.104], [1.1, 4.997, 9.936], [5.89, 3.258, 7.906], [7.388, 4.686, 2.44], [5.638, 1.106, 5.89], [5.008, 0.847, 9.677], [0.181, 9.895, 2.011], [0.457, 4.098, 5.697], [9.887, 0.357, 6.395], [5.35, 5.968, 0.786], [3.506, 5.133, 8.402], [8.052, 1.585, 1.639], [3.294, 9.934, 1.678]], "Y": [[3.074, 8.702, 7.674], [6.212, 6.235, 7.936], [4.266, 3.533, 5.102], [1.173, 2.695, 2.459], [2.638, 2.154, 7.855], [9.824, 7.213, 7.301], [2.678, 0.488, 4.679], [4.229, 7.453, 4.236], [7.911, 8.041, 1.391], [10.141, 6.609, 3.588], [8.008, 9.282, 4.471], [9.105, 3.202, 8.856], [7.93, 2.916, 4.875]]}}, "structure_relaxed_by_dft": {"cubic_cell_side_angstrom": 10.147, "positions_angstrom": {"N": [[2.771, 6.354, 7.567], [7.178, 0.177, 2.121], [2.04, 3.799, 6.287], [8.518, 5.916, 2.142], [5.968, 1.245, 4.212], [1.787, 0.298, 2.216], [0.672, 5.876, 5.705], [9.58, 8.685, 2.876], [4.623, 0.816, 1.213], [6.784, 4.827, 4.061], [6.483, 2.45, 6.565], [4.013, 1.326, 6.214], [4.579, 4.233, 7.434]], "O": [[5.259, 2.367, 9.151], [6.34, 10.13, 9.18], [7.707, 8.004, 7.987], [7.101, 4.257, 8.468], [3.094, 8.662, 5.573], [5.86, 6.662, 5.774], [2.909, 2.511, 3.672], [8.974, 1.033, 5.234], [3.38, 5.59, 4.909], [4.213, 6.437, 1.872], [8.399, 6.974, 5.135], [4.477, 5.649, 9.595], [2.368, 4.181, 9.206], [0.896, 8.878, 8.417], [4.264, 9.567, 3.09], [0.052, 3.715, 4.147], [8.143, 1.982, 0.114], [3.661, 0.338, 8.947], [0.472, 3.874, 0.732], [2.123, 7.273, 2.992], [1.783, 6.254, 0.565], [9.797, 8.97, 5.943], [9.219, 0.529, 7.923], [9.796, 9.592, 0.389], [3.11, 8.538, 0.815], [6.087, 4.652, 1.415], [6.469, 9.856, 6.434], [10.104, 5.423, 8.856], [9.595, 1.244, 2.239], [1.248, 0.92, 6.405], [5.154, 8.201, 7.996], [6.526, 7.678, 3.517], [6.363, 7.013, 0.213], [7.8, 3.016, 2.488], [9.364, 3.565, 6.597], [0.973, 1.458, 9.258]], "Si": [[6.96, 6.431, 4.586], [6.491, 9.111, 7.918], [5.613, 0.534, 2.697], [2.298, 5.535, 6.137], [2.737, 7.116, 1.536], [0.197, 0.056, 9.087], [1.089, 5.004, 9.93], [5.897, 3.26, 7.918], [7.403, 4.689, 2.444], [5.648, 1.117, 5.901], [5.017, 0.846, 9.676], [0.184, 9.884, 1.984], [0.464, 4.122, 5.7], [9.874, 0.371, 6.4], [5.348, 5.928, 0.792], [3.497, 5.091, 8.403], [8.06, 1.586, 1.647], [3.307, 9.933, 1.685]], "Y": [[3.058, 8.666, 7.716], [6.136, 6.256, 7.936], [4.248, 3.519, 5.058], [1.165, 2.694, 2.467], [2.636, 2.137, 7.836], [9.797, 7.226, 7.252], [2.645, 0.482, 4.712], [4.234, 7.457, 4.261], [7.916, 7.982, 1.375], [10.136, 6.595, 3.583], [8.024, 9.309, 4.436], [9.088, 3.234, 8.853], [7.922, 2.926, 4.882]]}}, "run_times": ["a learned potential's quench at 7 K/ps in LAMMPS, 4 melts to a run, 4 runs (402 atoms): 5,299 to 5,723 s each on 4 vCPUs (AMD EPYC).", "a learned potential's quench of 6 small cells in LAMMPS (80 atoms): 223 s on 4 vCPUs (AMD EPYC).", "r²SCAN relaxation, 6 runs (77 to 80 atoms): 26 to 61 s each on 16 vCPUs (AMD EPYC, Intel Xeon).", "r²SCAN single point, 6 runs (77 to 80 atoms): 7 to 11 s each on 16 vCPUs (AMD EPYC).", "HSE06 single point, 6 runs (77 to 80 atoms): 17 to 24 s each on 16 vCPUs (AMD EPYC, Intel Xeon)."]}